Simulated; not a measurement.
{"subject": "Diffusion of Cl along the Σ5 (210)[001] symmetric tilt boundary of Cu (fcc)", "series": ["Solutes and the host's own atoms diffusing along the Σ5 (210)[001] symmetric tilt boundary of Cu (fcc), in which the moving element changes", "Diffusion of Cl along grain boundaries of Cu (fcc), in which the boundary changes", "Diffusion of Cl along the Σ5 (210)[001] symmetric tilt boundary of metals, in which the host changes"], "method": "Plane-wave PAW r²SCAN, at a cutoff of 450 eV, with no spin–orbit coupling, zero-point energy, tunnelling or entropy. The periodic cell has 180 sites and one defect, 8.8 Å from its images. Its size is fixed, as are the atoms at its second boundary, 12.3 Å away. The perfect crystal's cell has 108 sites, and meshes that are about as dense. A learned potential proposed the defect's forms and the hops between them, some of several atoms at once, within about 4.5 Å of the boundary. An optimiser of ours then relaxed on r²SCAN's forces the forms that might be lowest, and the forms and saddles of the lowest routes, aiming at 0.03 eV/Å, on 4 k-points and with a Gaussian smearing of 0.25 eV. Those runs had no spin. It passed by those of the host's hops that the potential, corrected by the case's DFT results, put about 0.3 eV or more under their route's top. Hops in which atoms pass from site to site in a ring round the cell were left out. Each relaxed hop was traced from end to end, in steps that move no atom by more than about 1 Å, so a short one may have no points but its ends and its top. No frequencies were calculated. Each energy is a single point on 27 k-points, with a search for lower electronic states, extrapolated from a smearing of 0.15 eV. There the program solves a few k-points and interpolates to the rest, and the search's trials take a coarser mesh. The other methods are such single points on r²SCAN's deciding structures, on 27 k-points, scaled to their own volume of Cu: PBEsol (390 eV, lengths × 0.9964) and RPBE (390 eV, lengths × 1.0269). Lengths, charges and moments are r²SCAN's. A route is a chain of hops that carries Cl on without end, at least partly along the named direction, and its migration barrier is its highest point over that defect's lowest form. A guest and its vacancy or extra atom travel together, within about half the cell's width, so routes on which they part are left out. Each activation energy counts from the lowest state in its own cell, so where the boundary binds the mover it can have a higher one than the crystal and still carry more. An activation energy adds the cost of forming that defect from the lowest state of Cl in the same cell, with the host's atoms taken from or given to the perfect crystal.", "known_errors": "In random cases without a gap, a second search, twice as hard and on another potential, changed the easiest direction's value by 0.03 eV on average (2% of the mean value), and by over 0.1 eV in 4 of 32, and the other direction's by 0.02 eV on average (1% of the mean value), and by over 0.1 eV in 3 of 32. In tests, mostly of metals' grain boundaries, a new search in a cell of about twice the area changed the easiest direction's value by 0.15 eV on average (8% of the mean value), and by over 0.1 eV in 7 of 12, and the other direction's by 0.13 eV on average (6% of the mean value), and by over 0.1 eV in 3 of 11. One ordered boundary or interface at 0 K isn't a real one, which is more disordered and has many routes.", "lab_check": "This sort missed its lab check, of activation energies in metals. Differences between guests in one metal were off by 0.41 eV, or 148% of their measured size. Differences between metals' self-diffusion were off by 0.50 eV, or 54% of their measured size. Most guests' measurements are of the triple product, which includes segregation, and were compared with the route's top over the guest in the perfect crystal. The median of three of our higher-energy boundaries stood for a polycrystal. Each was taken in its easiest direction, though a real polycrystal needs the harder ones too.", "clean_boundary": {"method": "r²SCAN", "crystal": "fcc", "sigma": 5, "disorientation_deg": 36.87, "energy_J_m2": 0.999, "excess_volume_A": 0.35, "work_of_separation_J_m2": 2.86, "roomiest_hole_radius_A": 2.02, "roomiest_hole_radius_in_the_bulk_A": 1.79, "repeat_in_coincidence_cells": 1, "found_by": "A search of 1,082 trials on interatomic potentials, ranked by the learned PET-MAD, varied the grains' slide, the boundary's number of atoms and its repeat, at the crystal's composition. r²SCAN relaxed the lowest candidates, and this is the lowest of those that ended soundly, or the simplest that ties with it."}, "doubts": ["Some of these results are doubtful; see the notes after them."], "in_the_perfect_crystal": [{"defect": "Cl on a site", "searched": {"PET-MAD": {"starts": 5, "forms": 1}, "r²SCAN": {"forms": 1}}, "forms": [{"form": "A", "Cl": {"neighbours_A": {"Cu": [2.6, 2.6, 2.6, 2.61, 2.61, 2.61, 2.61, 2.62, 2.62, 2.62, 2.62, 2.62]}, "next_atom_beyond_those_A": 3.58, "Voronoi_volume_A3": 12.6, "from_the_nearest_Cu_site_A": 0.01, "Bader_charge_e": -0.61}, "over_the_lowest_form_eV": {"r²SCAN": 0.0}}], "lowest_form_over_the_lowest_state_of_Cl_here_eV": {"r²SCAN": 0.0, "PBEsol": 0.0, "RPBE": 0.0}}, {"defect": "Cl in place of Cu, with one Cu vacancy", "searched": {"PET-MAD": {"starts": 20, "forms": 5, "paths": 17}, "r²SCAN": {"forms": 2, "paths": 1, "further_tops_looked_at": 3}}, "forms": [{"form": "A", "Cl": {"neighbours_A": {"Cu": [2.33, 2.33, 2.33, 2.33]}, "next_atom_beyond_those_A": 2.82, "Voronoi_volume_A3": 15.1, "from_the_nearest_Cu_site_A": 1.17, "Bader_charge_e": -0.59}, "emptiest_Cu_site_before_it_was_emptied": {"neighbours_A": {"Cu": [2.53, 2.53, 2.53, 2.53, 2.53, 2.53, 2.53, 2.53, 2.53, 2.53, 2.53, 2.53]}, "next_atom_beyond_those_A": 3.58, "Voronoi_volume_A3": 11.4}, "nearest_atom_to_that_site_now_A": 1.36, "Cl_to_that_A": 1.36, "over_the_lowest_form_eV": {"r²SCAN": 0.0}}, {"form": "B", "Cl": {"neighbours_A": {"Cu": [2.58, 2.58, 2.59, 2.59, 2.6, 2.6, 2.61, 2.62, 2.63, 2.63, 2.67, 2.68]}, "next_atom_beyond_those_A": 3.56, "Voronoi_volume_A3": 12.6, "from_the_nearest_Cu_site_A": 0.04, "Bader_charge_e": -0.61}, "emptiest_Cu_site_before_it_was_emptied": {"neighbours_A": {"Cu": [2.53, 2.53, 2.53, 2.53, 2.53, 2.53, 2.53, 2.53, 2.53, 2.53, 2.53, 2.53]}, "next_atom_beyond_those_A": 3.58, "Voronoi_volume_A3": 11.4}, "nearest_atom_to_that_site_now_A": 2.43, "Cl_to_that_A": 4.42, "over_the_lowest_form_eV": {"r²SCAN": 0.86}}], "lowest_form_over_the_lowest_state_of_Cl_here_eV": {"r²SCAN": 0.28, "PBEsol": 0.47, "RPBE": 0.24}, "main_hops": [{"hop": 1, "between_forms": ["A", "B"], "atoms_that_move_A": [["Cu", 2.44], ["Cl", 1.21]], "Cl_at_the_top": {"neighbours_A": {"Cu": [2.37, 2.4, 2.42, 2.52, 2.59, 2.71, 2.75, 2.82, 2.86, 2.86, 2.94]}, "next_atom_beyond_those_A": 3.04, "Voronoi_volume_A3": 13.3, "Bader_charge_e": -0.6}, "top_over_its_two_ends_eV": {"r²SCAN": [1.16, 0.3]}, "top_over_the_lowest_form_eV": {"r²SCAN": 1.16}}], "lowest_route_in_any_direction": {"hops_in_a_repeat": 7, "repeat_A": 2.53, "highest_hop": 1, "migration_barrier_eV": {"r²SCAN": 1.16, "PBEsol": 1.12, "RPBE": 1.01}}}, {"defect": "Cl as an interstitial, or on a site beside an interstitial Cu atom", "not_calculated": "The learned potential put this defect's forms, and any routes that it found, over 1 eV above another's."}], "at_the_boundary": [{"defect": "Cl on a site", "searched": {"PET-MAD": {"starts": 22, "forms": 6}, "r²SCAN": {"forms": 2}}, "forms": [{"form": "A", "Cl": {"height_A": 0.95, "neighbours_A": {"Cu": [2.2, 2.38, 2.38, 2.54, 2.54, 2.76, 2.76]}, "next_atom_beyond_those_A": 2.95, "Voronoi_volume_A3": 13.8, "from_the_nearest_Cu_site_A": 0.45, "Bader_charge_e": -0.62}, "over_the_lowest_form_eV": {"r²SCAN": 0.0}}], "lowest_form_over_the_lowest_state_of_Cl_here_eV": {"r²SCAN": 0.17, "PBEsol": 0.06, "RPBE": 0.18}}, {"defect": "Cl in place of Cu, with one Cu vacancy", "searched": {"PET-MAD": {"starts": 219, "forms": 156, "paths": 423}, "r²SCAN": {"forms": 16, "paths": 17, "further_tops_looked_at": 22}}, "forms": [{"form": "A", "Cl": {"height_A": 0.01, "neighbours_A": {"Cu": [2.45, 2.67, 2.67, 2.68, 2.79, 2.8, 2.85]}, "next_atom_beyond_those_A": 3.23, "Voronoi_volume_A3": 16.8, "from_the_nearest_Cu_site_A": 1.18, "Bader_charge_e": -0.61}, "emptiest_Cu_site_before_it_was_emptied": {"height_A": 1.13, "neighbours_A": {"Cu": [2.27, 2.4, 2.44, 2.44, 2.45, 2.45, 2.47, 2.62, 2.62, 2.7]}, "next_atom_beyond_those_A": 3.44, "Voronoi_volume_A3": 11.8}, "nearest_atom_to_that_site_now_A": 1.19, "Cl_to_that_A": 1.19, "over_the_lowest_form_eV": {"r²SCAN": 0.0}}, {"form": "B", "Cl": {"height_A": 1.1, "neighbours_A": {"Cu": [2.35, 2.44, 2.44, 2.47]}, "next_atom_beyond_those_A": 2.85, "Voronoi_volume_A3": 15.8, "from_the_nearest_Cu_site_A": 1.18, "Bader_charge_e": -0.6}, "emptiest_Cu_site_before_it_was_emptied": {"height_A": 1.67, "neighbours_A": {"Cu": [2.45, 2.45, 2.47, 2.53, 2.53, 2.59, 2.6, 2.6, 2.6, 2.61, 2.61]}, "next_atom_beyond_those_A": 3.34, "Voronoi_volume_A3": 12.5}, "nearest_atom_to_that_site_now_A": 1.34, "Cl_to_that_A": 1.34, "over_the_lowest_form_eV": {"r²SCAN": 0.35}}, {"form": "C", "Cl": {"height_A": 0.87, "neighbours_A": {"Cu": [2.21, 2.34, 2.34, 2.47, 2.56]}, "next_atom_beyond_those_A": 2.86, "Voronoi_volume_A3": 14.0, "from_the_nearest_Cu_site_A": 0.71, "Bader_charge_e": -0.61}, "emptiest_Cu_site_before_it_was_emptied": {"height_A": 1.13, "neighbours_A": {"Cu": [2.27, 2.4, 2.44, 2.44, 2.45, 2.45, 2.47, 2.62, 2.62, 2.7]}, "next_atom_beyond_those_A": 3.44, "Voronoi_volume_A3": 11.8}, "nearest_atom_to_that_site_now_A": 1.8, "Cl_to_that_A": 4.28, "over_the_lowest_form_eV": {"r²SCAN": 0.69}}, {"form": "D", "Cl": {"height_A": 0.57, "neighbours_A": {"Cu": [2.31, 2.35, 2.38, 2.56, 2.77, 2.83]}, "next_atom_beyond_those_A": 2.94, "Voronoi_volume_A3": 14.7, "from_the_nearest_Cu_site_A": 0.73, "Bader_charge_e": -0.62}, "emptiest_Cu_site_before_it_was_emptied": {"height_A": 1.67, "neighbours_A": {"Cu": [2.45, 2.45, 2.47, 2.53, 2.53, 2.59, 2.6, 2.6, 2.6, 2.61, 2.61]}, "next_atom_beyond_those_A": 3.34, "Voronoi_volume_A3": 12.5}, "nearest_atom_to_that_site_now_A": 1.37, "Cl_to_that_A": 3.63, "host_atoms_well_off_their_sites": 4, "over_the_lowest_form_eV": {"r²SCAN": 0.85}}, {"form": "E", "Cl": {"height_A": 1.13, "neighbours_A": {"Cu": [2.38, 2.42, 2.53, 2.59, 2.66, 2.87]}, "next_atom_beyond_those_A": 3.06, "Voronoi_volume_A3": 15.4, "from_the_nearest_Cu_site_A": 0.57, "Bader_charge_e": -0.58}, "emptiest_Cu_site_before_it_was_emptied": {"height_A": 1.67, "neighbours_A": {"Cu": [2.45, 2.45, 2.47, 2.53, 2.53, 2.59, 2.6, 2.6, 2.6, 2.61, 2.61]}, "next_atom_beyond_those_A": 3.34, "Voronoi_volume_A3": 12.5}, "nearest_atom_to_that_site_now_A": 1.42, "Cl_to_that_A": 4.25, "host_atoms_well_off_their_sites": 3, "over_the_lowest_form_eV": {"r²SCAN": 0.89}}], "lowest_form_over_the_lowest_state_of_Cl_here_eV": {"r²SCAN": 0.0, "PBEsol": 0.0, "RPBE": 0.0}, "main_hops": [{"hop": 1, "between_forms": ["one that isn't listed", "one that isn't listed"], "atoms_that_move_A": [["Cu", 1.42], ["Cu", 1.28], ["Cu", 0.89]], "Cu_at_the_top": {"height_A": 1.2, "neighbours_A": {"Cu": [2.36, 2.37, 2.47, 2.53, 2.6, 2.63, 2.67, 2.7, 2.9], "Cl": [2.45]}, "next_atom_beyond_those_A": 3.01, "Voronoi_volume_A3": 12.7, "Bader_charge_e": 0.09}, "top_over_the_lowest_form_eV": {"r²SCAN": 0.86}}, {"hop": 2, "between_forms": ["D", "C"], "atoms_that_move_A": [["Cu", 1.45], ["Cu", 1.22], ["Cl", 1.09], ["Cu", 0.84]], "Cl_at_the_top": {"height_A": 0.89, "neighbours_A": {"Cu": [2.25, 2.43, 2.45, 2.53, 2.53, 2.68, 2.78, 2.88, 2.94, 3.0]}, "next_atom_beyond_those_A": 3.31, "Voronoi_volume_A3": 13.8, "Bader_charge_e": -0.63}, "top_over_its_two_ends_eV": {"r²SCAN": [0.13, 0.28]}, "top_over_the_lowest_form_eV": {"r²SCAN": 0.97}}, {"hop": 3, "between_forms": ["E", "B"], "atoms_that_move_A": [["Cu", 2.49], ["Cu", 2.46], ["Cu", 1.75], ["Cl", 1.31], ["Cu", 1.14], ["Cu", 1.04], ["Cu", 0.83]], "Cl_at_the_top": {"height_A": 1.25, "neighbours_A": {"Cu": [2.38, 2.47, 2.57, 2.65, 2.79, 2.88, 2.93, 2.97, 3.0, 3.03]}, "next_atom_beyond_those_A": 3.07, "Voronoi_volume_A3": 15.1, "Bader_charge_e": -0.58}, "top_over_its_two_ends_eV": {"r²SCAN": [0.32, 0.86]}, "top_over_the_lowest_form_eV": {"r²SCAN": 1.21}}], "lowest_route_along_[001]": {"hops_in_a_repeat": 10, "repeat_A": {"[001]": 3.58, "[1-20]": 0.0}, "highest_hop": 2, "migration_barrier_eV": {"r²SCAN": 0.97, "PBEsol": 0.84, "RPBE": 0.84}}, "lowest_route_along_[1-20]": {"hops_in_a_repeat": 8, "repeat_A": {"[001]": 1.79, "[1-20]": 4.0}, "highest_hop": 3, "migration_barrier_eV": {"r²SCAN": 1.21, "PBEsol": 1.08, "RPBE": 1.01}}}, {"defect": "Cl as an interstitial, or on a site beside an interstitial Cu atom", "searched": {"PET-MAD": {"starts": 148, "forms": 38, "paths": 536}, "r²SCAN": {"forms": 10, "paths": 9, "further_tops_looked_at": 23}}, "forms": [{"form": "A", "Cl": {"height_A": 0.0, "neighbours_A": {"Cu": [2.26, 2.42, 2.42, 2.45, 2.55]}, "next_atom_beyond_those_A": 3.06, "Voronoi_volume_A3": 15.4, "from_the_nearest_Cu_site_A": 1.38, "Bader_charge_e": -0.6}, "Cu_atom_farthest_off_a_site": {"height_A": 0.0, "neighbours_A": {"Cu": [2.27, 2.27, 2.35, 2.35, 2.36, 2.36, 2.36, 2.55, 2.59, 2.86, 2.87]}, "next_atom_beyond_those_A": 3.85, "Voronoi_volume_A3": 10.6, "from_the_nearest_Cu_site_A": 2.0}, "Cl_to_that_A": 3.85, "host_atoms_well_off_their_sites": 2, "over_the_lowest_form_eV": {"r²SCAN": 0.0}}, {"form": "B", "Cl": {"height_A": 0.91, "neighbours_A": {"Cu": [2.2, 2.38, 2.4, 2.48, 2.6, 2.81, 2.84]}, "next_atom_beyond_those_A": 2.99, "Voronoi_volume_A3": 14.2, "from_the_nearest_Cu_site_A": 0.42, "Bader_charge_e": -0.62}, "Cu_atom_farthest_off_a_site": {"height_A": 0.0, "neighbours_A": {"Cu": [2.26, 2.26, 2.35, 2.35, 2.36, 2.36, 2.43, 2.52, 2.54]}, "next_atom_beyond_those_A": 2.95, "Voronoi_volume_A3": 10.7, "from_the_nearest_Cu_site_A": 1.93}, "Cl_to_that_A": 3.84, "host_atoms_well_off_their_sites": 1, "over_the_lowest_form_eV": {"r²SCAN": 0.07}}, {"form": "C", "Cl": {"height_A": 0.0, "neighbours_A": {"Cu": [2.29, 2.29, 2.39, 2.4, 2.5]}, "next_atom_beyond_those_A": 2.89, "Voronoi_volume_A3": 14.1, "from_the_nearest_Cu_site_A": 0.87, "Bader_charge_e": -0.6}, "Cu_atom_farthest_off_a_site": {"height_A": 0.0, "neighbours_A": {"Cu": [2.33, 2.33, 2.34, 2.34, 2.35, 2.35, 2.74, 2.78, 2.78, 2.79], "Cl": [2.5]}, "next_atom_beyond_those_A": 3.68, "Voronoi_volume_A3": 11.2, "from_the_nearest_Cu_site_A": 1.69}, "Cl_to_that_A": 2.5, "host_atoms_well_off_their_sites": 1, "over_the_lowest_form_eV": {"r²SCAN": 0.36}}, {"form": "D", "Cl": {"height_A": 0.01, "neighbours_A": {"Cu": [2.28, 2.29, 2.41, 2.41, 2.52]}, "next_atom_beyond_those_A": 2.87, "Voronoi_volume_A3": 14.1, "from_the_nearest_Cu_site_A": 0.87, "Bader_charge_e": -0.6}, "Cu_atom_farthest_off_a_site": {"height_A": 0.0, "neighbours_A": {"Cu": [2.33, 2.33, 2.33, 2.33, 2.35, 2.35, 2.72, 2.77, 2.79, 2.79], "Cl": [2.52]}, "next_atom_beyond_those_A": 3.7, "Voronoi_volume_A3": 11.2, "from_the_nearest_Cu_site_A": 1.7}, "Cl_to_that_A": 2.52, "host_atoms_well_off_their_sites": 1, "over_the_lowest_form_eV": {"r²SCAN": 0.36}}, {"form": "E", "Cl": {"height_A": 0.01, "neighbours_A": {"Cu": [2.41, 2.42, 2.42, 2.42]}, "next_atom_beyond_those_A": 2.8, "Voronoi_volume_A3": 14.9, "from_the_nearest_Cu_site_A": 0.61, "Bader_charge_e": -0.58}, "Cu_atom_farthest_off_a_site": {"height_A": 0.0, "neighbours_A": {"Cu": [2.28, 2.28, 2.35, 2.35, 2.37, 2.37, 2.39, 2.53, 2.93, 2.94], "Cl": [2.92]}, "next_atom_beyond_those_A": 3.5, "Voronoi_volume_A3": 11.2, "from_the_nearest_Cu_site_A": 1.96}, "Cl_to_that_A": 2.92, "host_atoms_well_off_their_sites": 1, "over_the_lowest_form_eV": {"r²SCAN": 0.53}}, {"form": "F", "Cl": {"height_A": 0.0, "neighbours_A": {"Cu": [2.25, 2.25, 2.37, 2.37, 2.41, 2.41, 2.49]}, "next_atom_beyond_those_A": 2.76, "Voronoi_volume_A3": 11.4, "from_the_nearest_Cu_site_A": 1.94, "Bader_charge_e": -0.66}, "over_the_lowest_form_eV": {"r²SCAN": 0.73}}], "lowest_form_over_the_lowest_state_of_Cl_here_eV": {"r²SCAN": 0.3, "PBEsol": 0.29, "RPBE": 0.31}, "main_hops": [{"hop": 1, "between_forms": ["F", "C"], "atoms_that_move_A": [["Cl", 1.74], ["Cu", 1.5]], "Cl_at_the_top": {"height_A": 0.0, "neighbours_A": {"Cu": [2.22, 2.22, 2.3, 2.3, 2.47, 2.67, 2.67, 2.74, 2.81]}, "next_atom_beyond_those_A": 3.2, "Voronoi_volume_A3": 11.8, "Bader_charge_e": -0.64}, "top_over_its_two_ends_eV": {"r²SCAN": [0.04, 0.41]}, "top_over_the_lowest_form_eV": {"r²SCAN": 0.76}}, {"hop": 2, "between_forms": ["C", "F"], "atoms_that_move_A": [["Cl", 2.46], ["Cu", 1.56]], "Cl_at_the_top": {"height_A": 0.0, "neighbours_A": {"Cu": [2.22, 2.22, 2.3, 2.3, 2.44, 2.71, 2.72, 2.76, 2.77]}, "next_atom_beyond_those_A": 3.23, "Voronoi_volume_A3": 11.8, "Bader_charge_e": -0.64}, "top_over_its_two_ends_eV": {"r²SCAN": [0.44, 0.07]}, "top_over_the_lowest_form_eV": {"r²SCAN": 0.79}}, {"hop": 3, "between_forms": ["one that isn't listed", "E"], "atoms_that_move_A": [["Cu", 1.89]], "Cu_at_the_top": {"height_A": 0.62, "neighbours_A": {"Cu": [2.24, 2.28, 2.4, 2.43, 2.54, 2.56, 2.71], "Cl": [2.7]}, "next_atom_beyond_those_A": 2.96, "Voronoi_volume_A3": 12.8, "Bader_charge_e": 0.05}, "top_over_the_lowest_form_eV": {"r²SCAN": 0.96}}, {"hop": 4, "between_forms": ["one that isn't listed", "one that isn't listed"], "atoms_that_move_A": [["Cu", 2.23], ["Cl", 1.31]], "Cl_at_the_top": {"height_A": 0.49, "neighbours_A": {"Cu": [2.25, 2.32, 2.38, 2.61]}, "next_atom_beyond_those_A": 2.86, "Voronoi_volume_A3": 15.4, "Bader_charge_e": -0.59}, "top_over_the_lowest_form_eV": {"r²SCAN": 0.99}}, {"hop": 5, "between_forms": ["E", "D"], "atoms_that_move_A": [["Cl", 2.72], ["Cu", 2.43], ["Cu", 1.83]], "Cl_at_the_top": {"height_A": 0.0, "neighbours_A": {"Cu": [2.21, 2.21, 2.22, 2.49, 2.6, 2.61, 2.62, 2.62]}, "next_atom_beyond_those_A": 3.07, "Voronoi_volume_A3": 12.1, "Bader_charge_e": -0.65}, "top_over_its_two_ends_eV": {"r²SCAN": [0.52, 0.69]}, "top_over_the_lowest_form_eV": {"r²SCAN": 1.05}}], "lowest_route_along_[001]": {"hops_in_a_repeat": 2, "repeat_A": {"[001]": 3.58, "[1-20]": 0.0}, "highest_hop": 2, "migration_barrier_eV": {"r²SCAN": 0.79, "PBEsol": 0.61, "RPBE": 0.7}}, "lowest_route_along_[1-20]": {"hops_in_a_repeat": 5, "repeat_A": {"[001]": 5.36, "[1-20]": 4.0}, "highest_hop": 5, "migration_barrier_eV": {"r²SCAN": 1.05, "PBEsol": 0.9, "RPBE": 0.93}}}], "result": {"in the perfect crystal": {"carried_in_r²SCAN_by": "Cl in place of Cu, with one Cu vacancy", "activation_energy_eV": {"r²SCAN": 1.44, "PBEsol": 1.6, "RPBE": 1.24}}, "along [001]": {"carried_in_r²SCAN_by": "Cl in place of Cu, with one Cu vacancy", "activation_energy_eV": {"r²SCAN": 0.97, "PBEsol": 0.84, "RPBE": 0.84}}, "along [1-20]": {"carried_in_r²SCAN_by": "Cl in place of Cu, with one Cu vacancy", "activation_energy_eV": {"r²SCAN": 1.21, "PBEsol": 1.08, "RPBE": 1.01}}, "segregation_energy_eV_negative_if_bound": {"r²SCAN": -1.37, "PBEsol": -1.15, "RPBE": -1.2}, "easiest_top_over_the_lowest_state_in_the_perfect_crystal_eV": {"r²SCAN": -0.4, "PBEsol": -0.3, "RPBE": -0.36}, "easiest_direction_less_the_perfect_crystal_eV": {"r²SCAN": -0.47, "PBEsol": -0.75, "RPBE": -0.4}, "agreement": "The methods agree on the sign. In r²SCAN, PBEsol and RPBE the activation energy is lower along the boundary. They span 0.35 eV, or 47% of the largest.", "with_the_segregation_energy_counted": {"about": "That difference plus the segregation energy is the change in the activation energy of the flux of Cl, while it's dilute and in equilibrium with the perfect crystal. A strongly bound one soon fills its sites, and then gains less.", "easiest_direction_less_the_perfect_crystal_eV": {"r²SCAN": -1.84, "PBEsol": -1.9, "RPBE": -1.6}, "agreement": "The methods agree on the sign. In r²SCAN, PBEsol and RPBE that flux has a lower activation energy along the boundary. They span 0.30 eV, or 16% of the largest."}, "log10_rates": {"about": "The common logarithm of (kT/h) exp(−E/kT), per second, with that activation energy as E. The prefactor is assumed, and entropies and correlation are left out, so it may be off by a few powers of ten.", "at_100_C": {"easiest direction": {"r²SCAN": -0.2, "PBEsol": 1.5, "RPBE": 1.5, "spread": 1.7}, "perfect crystal": {"r²SCAN": -6.6, "PBEsol": -8.7, "RPBE": -3.9, "spread": 4.8}}, "at_400_C": {"easiest direction": {"r²SCAN": 5.9, "PBEsol": 6.9, "RPBE": 6.9, "spread": 1.0}, "perfect crystal": {"r²SCAN": 2.4, "PBEsol": 1.2, "RPBE": 3.9, "spread": 2.7}}}}, "structures": {"of": "Cl in place of Cu, with one Cu vacancy, at the boundary, relaxed in r²SCAN", "cell_A": [[10.727, 0.0, 0.0], [3.5757, 7.9954, 0.0], [0.0, 0.0, 24.6857]], "boundary_at_z_A": 12.34, "symbols": "Cu Cu Cu Cu Cu Cu Cu Cu Cu Cu Cu Cu Cu Cu Cu Cu Cu Cu Cu Cu Cu Cu Cu Cu Cu Cu Cu Cu Cu Cu Cu Cu Cu Cu Cu Cu Cu Cu Cu Cu Cu Cu Cu Cu Cu Cu Cu Cu Cu Cu Cu Cu Cu Cu Cu Cu Cu Cu Cu Cu Cu Cu Cu Cu Cu Cu Cu Cu Cu Cu Cu Cu Cu Cu Cu Cu Cu Cu Cu Cu Cu Cu Cu Cu Cu Cu Cu Cu Cu Cu Cu Cu Cu Cu Cu Cu Cu Cu Cu Cu Cu Cu Cu Cu Cu Cu Cu Cu Cu Cu Cu Cu Cu Cu Cu Cu Cu Cu Cu Cu Cu Cu Cu Cu Cu Cu Cu Cu Cu Cu Cu Cu Cu Cu Cu Cu Cu Cu Cu Cu Cu Cu Cu Cu Cu Cu Cu Cu Cu Cu Cu Cu Cu Cu Cu Cu Cu Cu Cu Cu Cu Cu Cu Cu Cu Cu Cu Cu Cu Cu Cu Cu Cu Cu Cu Cu Cu Cu Cl", "lowest_form_A": [[-0.89, 3.9, 0.0], [0.89, 2.36, 1.13], [2.68, 0.77, 1.67], [2.68, 0.77, 23.01], [0.89, 2.36, 23.55], [2.68, 3.9, 0.0], [4.47, 2.36, 1.13], [6.26, 0.77, 1.67], [6.26, 0.77, 23.01], [4.47, 2.36, 23.55], [0.89, 7.9, 0.0], [2.68, 6.36, 1.13], [4.47, 4.77, 1.67], [4.47, 4.77, 23.01], [2.68, 6.36, 23.55], [6.26, 3.9, 0.0], [8.04, 2.36, 1.13], [9.83, 0.77, 1.67], [9.83, 0.77, 23.01], [8.04, 2.36, 23.55], [4.47, 7.9, 0.0], [6.26, 6.36, 1.13], [8.04, 4.77, 1.67], [8.04, 4.77, 23.01], [6.26, 6.36, 23.55], [8.04, 7.9, 0.0], [9.83, 6.36, 1.13], [11.62, 4.77, 1.67], [11.62, 4.77, 23.01], [9.83, 6.36, 23.55], [-0.89, 3.2, 2.56], [0.89, 1.57, 3.4], [0.89, 3.98, 4.16], [-0.89, 2.39, 4.98], [0.89, 0.78, 5.78], [0.89, 3.19, 6.57], [2.66, 1.59, 7.38], [0.9, -0.01, 8.19], [0.89, 2.38, 9.0], [2.65, 0.78, 9.8], [-0.88, 3.2, 10.66], [2.79, -0.06, 12.34], [-0.87, 0.76, 14.88], [-0.88, 3.2, 14.03], [2.65, 0.78, 14.89], [0.89, 2.39, 15.69], [0.9, -0.01, 16.49], [2.67, 1.59, 17.3], [0.89, 3.19, 18.12], [0.89, 0.78, 18.9], [-0.89, 2.39, 19.71], [0.89, 3.99, 20.52], [0.89, 1.57, 21.28], [-0.89, 3.2, 22.12], [2.68, 3.2, 2.57], [4.47, 1.57, 3.41], [4.47, 3.98, 4.16], [2.68, 2.39, 4.97], [4.46, 0.79, 5.78], [4.46, 3.18, 6.56], [6.26, 1.59, 7.38], [4.46, -0.01, 8.17], [4.45, 2.39, 8.94], [6.25, 0.76, 9.77], [2.66, 3.21, 10.66], [4.46, 1.61, 11.21], [6.23, 0.07, 12.34], [4.46, 1.61, 13.48], [2.66, 3.21, 14.02], [6.25, 0.76, 14.91], [4.45, 2.4, 15.74], [4.46, -0.01, 16.52], [6.26, 1.59, 17.3], [4.46, 3.18, 18.12], [4.46, 0.79, 18.9], [2.68, 2.39, 19.71], [4.47, 3.98, 20.52], [4.47, 1.57, 21.28], [2.68, 3.21, 22.12], [0.89, 7.2, 2.56], [2.68, 5.56, 3.4], [2.68, 7.98, 4.15], [0.89, 6.39, 4.96], [2.68, 4.78, 5.79], [2.69, 7.19, 6.55], [4.47, 5.57, 7.37], [2.66, 3.98, 8.2], [2.69, 6.42, 8.93], [4.47, 4.75, 9.77], [0.88, 7.19, 10.66], [2.73, 5.64, 11.2], [4.46, 4.03, 12.34], [2.73, 5.64, 13.48], [0.88, 7.19, 14.02], [4.47, 4.74, 14.91], [2.69, 6.42, 15.75], [2.66, 3.98, 16.48], [4.47, 5.57, 17.31], [2.69, 7.19, 18.13], [2.68, 4.78, 18.9], [0.89, 6.39, 19.72], [2.68, 7.98, 20.53], [2.68, 5.56, 21.28], [0.89, 7.2, 22.13], [6.26, 3.21, 2.57], [8.05, 1.57, 3.41], [8.05, 3.98, 4.16], [6.26, 2.39, 4.97], [8.05, 0.79, 5.79], [8.05, 3.18, 6.57], [9.85, 1.58, 7.39], [8.05, -0.01, 8.18], [8.06, 2.4, 8.95], [9.86, 0.76, 9.81], [6.26, 3.19, 10.67], [8.04, 1.6, 11.21], [9.76, -0.03, 12.34], [8.04, 1.6, 13.48], [6.26, 3.19, 14.02], [8.06, 2.4, 15.74], [8.05, -0.01, 16.5], [9.85, 1.58, 17.29], [8.05, 3.18, 18.11], [8.05, 0.79, 18.89], [6.26, 2.39, 19.71], [8.05, 3.98, 20.52], [8.05, 1.57, 21.28], [6.26, 3.2, 22.12], [4.47, 7.2, 2.56], [6.26, 5.56, 3.4], [6.26, 7.98, 4.15], [4.47, 6.38, 4.96], [6.26, 4.78, 5.78], [6.25, 7.18, 6.55], [8.04, 5.58, 7.38], [6.26, 3.98, 8.19], [6.25, 6.4, 8.93], [8.04, 4.75, 9.78], [4.5, 7.22, 10.65], [6.25, 5.6, 11.21], [8.04, 4.04, 12.34], [6.25, 5.6, 13.48], [4.5, 7.22, 14.04], [8.04, 4.75, 14.91], [6.25, 6.4, 15.75], [6.25, 3.98, 16.5], [8.04, 5.58, 17.31], [6.25, 7.18, 18.13], [6.26, 4.78, 18.9], [4.47, 6.38, 19.72], [6.26, 7.98, 20.53], [6.26, 5.56, 21.28], [4.47, 7.2, 22.12], [8.04, 7.2, 2.56], [9.83, 5.56, 3.41], [9.83, 7.99, 4.16], [8.04, 6.39, 4.97], [9.84, 4.78, 5.79], [9.83, 7.19, 6.55], [11.62, 5.59, 7.37], [9.85, 3.98, 8.2], [9.82, 6.41, 8.93], [11.62, 4.79, 9.78], [8.03, 7.21, 10.61], [9.78, 5.64, 11.2], [11.63, 4.42, 12.34], [9.78, 5.64, 13.48], [8.02, 7.21, 14.07], [11.62, 4.8, 14.91], [9.82, 6.41, 15.76], [9.85, 3.98, 16.48], [11.62, 5.6, 17.32], [9.83, 7.19, 18.13], [9.83, 4.78, 18.89], [8.04, 6.38, 19.72], [9.83, 7.99, 20.53], [9.83, 5.56, 21.28], [8.04, 7.2, 22.12], [0.8, 1.98, 12.35]], "top_of_the_easiest_route_A": [[-0.89, 3.9, 0.0], [0.89, 2.36, 1.13], [2.68, 0.77, 1.67], [2.68, 0.77, 23.01], [0.89, 2.36, 23.55], [2.68, 3.9, 0.0], [4.47, 2.36, 1.13], [6.26, 0.77, 1.67], [6.26, 0.77, 23.01], [4.47, 2.36, 23.55], [0.89, 7.9, 0.0], [2.68, 6.36, 1.13], [4.47, 4.77, 1.67], [4.47, 4.77, 23.01], [2.68, 6.36, 23.55], [6.26, 3.9, 0.0], [8.04, 2.36, 1.13], [9.83, 0.77, 1.67], [9.83, 0.77, 23.01], [8.04, 2.36, 23.55], [4.47, 7.9, 0.0], [6.26, 6.36, 1.13], [8.04, 4.77, 1.67], [8.04, 4.77, 23.01], [6.26, 6.36, 23.55], [8.04, 7.9, 0.0], [9.83, 6.36, 1.13], [11.62, 4.77, 1.67], [11.62, 4.77, 23.01], [9.83, 6.36, 23.55], [-0.89, 3.22, 2.56], [0.9, 1.58, 3.4], [0.89, 4.0, 4.17], [-0.89, 2.41, 4.98], [0.9, 0.81, 5.78], [0.89, 3.23, 6.58], [2.68, 1.64, 7.38], [0.9, 0.04, 8.17], [0.87, 2.47, 8.98], [2.78, 0.81, 9.73], [-0.9, 3.38, 10.84], [2.85, -0.12, 12.48], [0.42, 1.94, 13.52], [8.35, 1.93, 13.49], [2.6, 0.78, 14.89], [0.87, 2.35, 15.78], [0.86, -0.04, 16.53], [2.7, 1.52, 17.3], [0.88, 3.14, 18.13], [0.89, 0.75, 18.9], [-0.91, 2.35, 19.72], [0.89, 3.96, 20.52], [0.9, 1.55, 21.28], [-0.89, 3.19, 22.12], [2.68, 3.22, 2.57], [4.47, 1.59, 3.41], [4.47, 4.01, 4.17], [2.68, 2.42, 4.98], [4.48, 0.83, 5.79], [4.47, 3.24, 6.57], [6.27, 1.65, 7.38], [4.5, 0.03, 8.19], [4.47, 2.48, 8.94], [6.26, 0.87, 9.77], [2.71, 3.34, 10.63], [4.49, 1.73, 11.26], [6.33, 0.36, 12.28], [4.48, 1.42, 13.55], [2.71, 3.14, 14.01], [6.43, 0.68, 14.81], [4.48, 2.35, 15.74], [4.52, -0.08, 16.35], [6.24, 1.53, 17.29], [4.47, 3.15, 18.14], [4.48, 0.74, 18.87], [2.68, 2.36, 19.71], [4.47, 3.97, 20.53], [4.47, 1.55, 21.28], [2.68, 3.2, 22.12], [0.89, 7.21, 2.56], [2.68, 5.58, 3.41], [2.68, 8.0, 4.16], [0.89, 6.42, 4.98], [2.67, 4.82, 5.8], [2.67, 7.22, 6.56], [4.47, 5.63, 7.38], [2.65, 4.05, 8.21], [2.67, 6.47, 8.94], [4.47, 4.85, 9.77], [0.84, 7.27, 10.71], [2.72, 5.74, 11.23], [4.47, 4.08, 12.35], [2.77, 5.63, 13.52], [0.55, 6.81, 13.63], [4.47, 4.72, 14.95], [2.67, 6.33, 15.8], [2.7, 3.91, 16.53], [4.47, 5.55, 17.34], [2.66, 7.15, 18.14], [2.67, 4.75, 18.91], [0.87, 6.35, 19.71], [2.67, 7.96, 20.53], [2.68, 5.55, 21.28], [0.89, 7.19, 22.12], [6.26, 3.22, 2.56], [8.05, 1.59, 3.41], [8.05, 4.01, 4.16], [6.26, 2.43, 4.97], [8.05, 0.82, 5.79], [8.07, 3.23, 6.57], [9.84, 1.62, 7.39], [8.03, 0.04, 8.21], [8.08, 2.49, 8.96], [9.8, 0.83, 9.79], [6.24, 3.28, 10.61], [8.06, 1.73, 11.22], [9.61, -0.02, 12.47], [6.22, 3.12, 14.01], [9.71, 0.63, 14.96], [8.02, 2.37, 15.78], [8.0, -0.11, 16.52], [9.8, 1.54, 17.33], [8.03, 3.16, 18.14], [8.02, 0.75, 18.91], [6.25, 2.36, 19.71], [8.04, 3.96, 20.54], [8.03, 1.55, 21.28], [6.25, 3.2, 22.12], [4.47, 7.21, 2.57], [6.26, 5.58, 3.41], [6.26, 8.01, 4.16], [4.47, 6.42, 4.98], [6.28, 4.82, 5.8], [6.27, 7.22, 6.56], [8.08, 5.62, 7.41], [6.29, 4.05, 8.19], [6.29, 6.46, 8.94], [8.1, 4.86, 9.86], [4.47, 7.24, 10.59], [6.24, 5.7, 11.21], [7.84, 4.15, 12.32], [6.18, 5.62, 13.5], [4.43, 7.28, 14.07], [7.93, 4.74, 14.93], [6.23, 6.41, 15.75], [6.23, 3.95, 16.53], [8.05, 5.55, 17.28], [6.28, 7.16, 18.11], [6.26, 4.76, 18.91], [4.47, 6.37, 19.72], [6.26, 7.96, 20.52], [6.26, 5.55, 21.29], [4.47, 7.2, 22.12], [8.05, 7.21, 2.57], [9.84, 5.58, 3.41], [9.84, 8.01, 4.17], [8.06, 6.42, 4.98], [9.84, 4.81, 5.8], [9.84, 7.22, 6.6], [11.6, 5.64, 7.41], [9.85, 4.04, 8.24], [9.84, 6.45, 9.06], [11.57, 4.87, 9.87], [8.12, 7.27, 10.73], [9.81, 5.74, 11.7], [11.77, 4.36, 12.37], [9.8, 3.99, 13.7], [8.41, 6.87, 13.63], [11.71, 4.69, 14.93], [9.84, 6.27, 15.6], [9.81, 3.94, 16.45], [11.59, 5.51, 17.31], [9.81, 7.13, 18.08], [9.82, 4.74, 18.9], [8.05, 6.35, 19.71], [9.82, 7.96, 20.52], [9.83, 5.55, 21.28], [8.04, 7.2, 22.12], [1.19, 1.5, 11.46]]}, "notes_on_the_results": {"doubts": ["For Cl in place of Cu, with one Cu vacancy, at the boundary: its highest hop along [1-20] moves 7 atoms at once, by 11.0 Å in all, in a cell only 8.8 Å wide, so its barrier may depend on that width.", "For Cl as an interstitial, or on a site beside an interstitial Cu atom, at the boundary: its highest hop along [1-20] moves 3 atoms at once, by 7.0 Å in all, in a cell only 8.8 Å wide, so its barrier may depend on that width."]}, "run_times": ["search for forms and paths on the learned potential PET-MAD, 32 runs (107 to 181 atoms): 2 to 2,478 s each on 8 vCPUs (AMD EPYC, AMD EPYC 9755, Intel Xeon).", "search for forms and paths on the learned potential PET-MAD, 3 runs (179 to 181 atoms): 47 to 6,993 s each on 16 vCPUs (AMD EPYC, AMD EPYC 9755).", "r²SCAN relaxations of forms, paths and saddles in the DFT code, 65 runs (179 to 181 atoms): 90 to 6,682 s each on 16 vCPUs (AMD EPYC, Intel Xeon).", "r²SCAN single point, with a search for lower electronic states, in the DFT code, 24 runs (107 to 181 atoms): 32 to 78 s each on one H100.", "PBEsol stresses of the perfect crystal, for its lattice, in the DFT code (1 atoms): 4 s on 16 vCPUs (AMD EPYC).", "PBEsol single point, with a search for lower electronic states, in the DFT code, 8 runs (179 to 181 atoms): 29 to 36 s each on one H100.", "RPBE stresses of the perfect crystal, for its lattice, in the DFT code (1 atoms): 5 s on 16 vCPUs (AMD EPYC).", "RPBE single point, with a search for lower electronic states, in the DFT code, 8 runs (179 to 181 atoms): 31 to 46 s each on one H100.", "r²SCAN relaxations of forms, paths and saddles in the DFT code, 10 runs (179 atoms): 10 to 47 s each on one H100.", "force constants on the learned potential PET-MAD, from which DFT's optimiser starts, 9 runs (179 atoms): 56 to 93 s each on 8 vCPUs (AMD EPYC 9755).", "r²SCAN single point, with a search for lower electronic states, in the DFT code, 2 runs (108 to 180 atoms): 371 to 819 s each on 16 vCPUs (AMD EPYC).", "PBEsol single point, with a search for lower electronic states, in the DFT code (180 atoms): 27 s on one H200.", "RPBE single point, with a search for lower electronic states, in the DFT code (180 atoms): 30 s on one H200.", "r²SCAN relaxations of forms, paths and saddles in the DFT code, 5 runs (107 to 108 atoms): 131 to 845 s each on 8 vCPUs (AMD EPYC, Intel Xeon).", "PBEsol single point, with a search for lower electronic states, in the DFT code, 4 runs (107 to 108 atoms): 364 to 733 s each on 8 vCPUs (AMD EPYC, Intel Xeon).", "RPBE single point, with a search for lower electronic states, in the DFT code, 4 runs (107 to 108 atoms): 389 to 1,819 s each on 8 vCPUs (AMD EPYC, AMD EPYC 9755, Intel Xeon)."]}